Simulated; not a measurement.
{"series": "Adsorption of the fluoromethanes on a free sheet of graphene", "what_changes": "the number of F", "about": "These values are gathered from the members' own records, and the series may have further members that aren't given here. A pair of members is compared in the methods that have both. The methods disagree on it if two put it in opposite orders, each by more than any stated margin, and it's otherwise too close to tell if one is within that margin. Signs are counted likewise. A percentage is null where the mean size is within the margin. Agreement between methods doesn't show that they're right.", "quantities": [{"quantity": "adsorption energy, in eV", "methods_and_checks": ["Plane-wave PAW DFT, with one adsorbate in a periodic slab's cell. A learned potential proposed the poses, r²SCAN+rVV10 relaxed the best, and the other functionals took its lowest structure, which they relaxed again on metals and left as it was elsewhere, so another form may be lower in them. Each value is for the lowest structure found in which the adsorbate stays whole, counted from the clean slab and the free adsorbate, and is negative for binding. A member that reacted in every start, or in effect in its lowest structure, is missing. Reactions weren't searched for and no barrier was calculated, so a member with no remark on a lower product may be only metastable too. Members can also differ in their cell, as each one's coverage shows, and unlike surfaces in their slab's thickness and in how fully they're ended."], "members": [{"member": "CH4", "note": "0.8 per nm²; no bond to the surface", "r²SCAN+rVV10": -0.13, "rev-vdW-DF2": -0.13, "RPBE-D3": -0.14}, {"member": "CHF3", "note": "0.8 per nm²; no bond to the surface; its class is unchecked against measurements", "r²SCAN+rVV10": -0.22, "rev-vdW-DF2": -0.18, "RPBE-D3": -0.15}, {"member": "CF4", "note": "0.8 per nm²; no bond to the surface; its class is unchecked against measurements", "r²SCAN+rVV10": -0.22, "rev-vdW-DF2": -0.17, "RPBE-D3": -0.12}], "agreement": {"margin": 0.05, "all methods": {"on_each_member's_sign": {"agree": 3, "disagree": 0}, "on_each_pair's_order": {"agree": 0, "disagree": 0, "too_close_to_tell": 3}}, "rev-vdW-DF2 against r²SCAN+rVV10": {"on_each_member's_sign": {"agree": 3, "disagree": 0}, "on_each_pair's_order": {"agree": 0, "disagree": 0, "too_close_to_tell": 3}, "mean_difference": 0.03, "mean_absolute_difference_as_percent_of_the_mean_size": 15.8, "mean_absolute_difference_in_changes_between_members_as_percent_of_their_mean_size": 55.6}, "RPBE-D3 against r²SCAN+rVV10": {"on_each_member's_sign": {"agree": 3, "disagree": 0}, "on_each_pair's_order": {"agree": 0, "disagree": 0, "too_close_to_tell": 3}, "mean_difference": 0.0533, "mean_absolute_difference_as_percent_of_the_mean_size": 31.6, "mean_absolute_difference_in_changes_between_members_as_percent_of_their_mean_size": 122.2}}}]}